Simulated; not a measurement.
{"formula": "Ni5SbP", "space_group": "P4/mmm", "property": "orbital make-up of the electronic states", "method": {"name": "r²SCAN, with Löwdin's projections of the states", "program": "our DFT code", "known_error": "In our tests on 61 crystals, our DFT code and VASP agreed within 0.05 eV on a centre and 1 point on a share nine times in ten, but another choice of orbitals often changes a share by 10 to 60% of itself, and typically moves a centre by 0.1 eV, or by 0.3 for an early metal's d and 0.7 for a metal's p."}, "notes": ["Our DFT code projects the states on free atoms' orbitals, made orthogonal by Löwdin's method, and our own script averages over energy, so counts and shares are approximate.", "A shell's centre is the mean energy of the middle 80% of its filled states, over all its element's atoms, and its marks are the means around their 10% and 90% points. Its count includes its share of the bonds, so a formally empty shell has one too.", "Energies are from the Fermi level, and states are counted down to −12 eV, or −17 for Sb 5s, Sb 5p and P 3p. A shell may have gaps between its marks, so its centre is a mean and needn't be a level. Weight in a distant band can pull a mark far out, and the centre too.", "Densities of states are of both spins, and are converged to about 5%, except beside narrow peaks and in dips. Those at the Fermi level are averaged over about 0.1 eV, so beside a steep edge they take in its tail.", "The rest of the states lies in shells that aren't named, such as most elements' outer s, or in no orbital, as between the atoms. Most metals' empty p shells aren't projected on, so their neighbours' counts and shares take in part of that weight.", "These states are calculated without spin–orbit coupling, which would split Sb 5p."], "caution": "The crystal's structure or ground state is in some doubt; see the notes after the results.", "structure": {"cell": {"a": 3.68, "c": 6.286}, "sites": [["Ni", "1a", 0, 0, 0], ["Ni", "4i", 0, 0.5, 0.2975], ["Sb", "1c", 0.5, 0.5, 0], ["P", "1b", 0, 0, 0.5]], "relaxed_in": "r²SCAN", "starting_structure": "a guess, made by putting other elements into another crystal's structure, and relaxing or resizing it with learned potentials"}, "values": {"filled_shells": {"Ni 3d": {"electrons_per_atom": 8.9, "centre_eV": -2.26, "lower_mark_eV": -4.2, "upper_mark_eV": -1.0}, "Sb 5s": {"electrons_per_atom": 1.6, "centre_eV": -11.26, "lower_mark_eV": -12.6, "upper_mark_eV": -5.8}, "Sb 5p": {"electrons_per_atom": 3.7, "centre_eV": -5.39, "lower_mark_eV": -7.6, "upper_mark_eV": -2.1}, "P 3p": {"electrons_per_atom": 3.9, "centre_eV": -5.88, "lower_mark_eV": -7.5, "upper_mark_eV": -2.7}}, "states_at_the_fermi_level_per_eV_per_atom": 0.73, "mean_states_per_eV_per_atom_in_ranges_from_the_fermi_level": {"−1.5 to 0 eV": 1.15, "−0.3 to 0 eV": 0.63, "0 to 0.3 eV": 0.68, "0 to 1.5 eV": 0.44}, "shares_at_the_fermi_level_percent": {"Ni 3d": 74, "Sb 5p": 10, "P 3p": 7, "Sb 5s": 1, "the rest": 8}, "states_at_the_fermi_level_per_eV_per_atom_of_its_element": {"Ni 3d": 0.76, "Sb 5s": 0.04, "Sb 5p": 0.5, "P 3p": 0.37}}, "ground_state": {"method": "r²SCAN", "program": "our DFT code", "energy_above_hull_meV_per_atom": 5, "magnetic_order": "ferromagnetic", "kind_of_order_is_decided_in_this_method": false}, "notes_on_the_results": {"notes": ["Within 1.5 eV of the Fermi level the density of states, per eV and atom and averaged over about 0.1 eV, is highest (3.41) at the lower end of that range. Within 1.5 eV of the Fermi level it is lowest (0.29) at −0.50 eV.", "The remaining notes are on the crystal's structure and ground state.", "The magnetic order is undecided, since the lowest states are too close to rank with confidence. DFT often gives a metal weak moments that the real one lacks, so this one's may not be real."]}, "run_times": {"this_property": ["Our DFT code, r²SCAN single point with density of states, 2 runs (7 atoms, 3,564-point k-mesh for the density of states, spin-polarised): 42 s (2,025 k-points) and 49 s (600 k-points) on 16 vCPUs (AMD EPYC)."]}}